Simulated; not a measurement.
{"material": "Cmce CoGe₂(201) on R-3m Ba₃As₂O₈(01-12)", "family": "metals on semiconductors and insulators", "design": {"substrate": "Ba3As2O8", "film": "CoGe2", "fit": 1}, "method": "One abrupt interface between two stoichiometric slabs in vacuum, at 0 K, with the film strained to the substrate. Indices are on the axes of each space group's standard setting. Each crystal was relaxed beforehand in r²SCAN+rVV10 in VASP. The learned potential PET-MAD ranked its faces and endings, and with D3 chose the arrangement, and but for magnetic metals and some other magnets set the film's thinning and inner displacements and each slab's far face, which DFT holds as they are. r²SCAN+rVV10 in our DFT code (PAW, 480 eV, dipole correction) relaxed up to 6 Å on each side of the interface, and the same atoms of each slab alone, for up to three pairs of endings. The values are those of the pair with the highest work of separation less the cost of its two cuts, which is the potential's less what the bare slabs gain in DFT. Band edges are those of the unstrained bulk crystals in HSE06, plus any spin–orbit shift from r²SCAN in VASP, lined up by the atoms' potentials in each slab's middle, and followed to the interface along any field there.", "check_against_measurements": {"summary": "The barriers were compared with published measurements on 249 pairs, whatever face was measured and with a pair's two barriers related by its measured gap, and were 0.45 eV off for electrons and 0.53 for holes (root mean square), with the largest misses on wide gaps. Their differences between two substrates under one metal beat predicting none, though for electrons only narrowly without the gaps of over 5 eV, but those between two metals on one substrate didn't: they were 0.44 eV off against 0.38, though 70% of those measured at 0.2 eV or more had the right sign. The works were compared with those of 62 pairs, mostly from liquid drops on ceramics or glass and then raised by 28% (the median by which the solid metals' calculated surface energies exceed their liquids' measured surface tensions), and were 0.76 J/m² too high on average, most of all on nitrides, SiC and diamond, and their differences were worse than predicting none (1.04 against 0.54 J/m²). The dipole is unchecked. Where two metals' barriers were calculated to differ by 0.65 eV or more, the measured difference was typically a third of that, so a ranking of metals is the calculation's, and may not hold in real contacts. The 25 electron barriers that were calculated at 0.6 eV or less, with 1.5 eV or more for holes, were 0.5 eV too low on average. About a fifth of the library was added after this comparison: most of its magnets, ordered alloys and semimetals, every crystal of over 24 atoms, and those with Pr, Nd or a noble gas. Eleven electron barriers with those metals, seven of them Cr's, were then 0.77 eV off, or 0.43 without Cr on BN, which was 2.2 eV too low. Three more were stopped unfinished.", "properties": {"electron barrier": {"bar": "missed, with an error in a change of substrate of 0.63 eV, against a bar of 0.40 and 1.31 for predicting no change", "least_change_taken_as_resolved": "0.65 eV"}, "hole barrier": {"bar": "missed, with an error in a change of substrate of 0.80 eV, against a bar of 0.40 and 1.71 for predicting no change", "least_change_taken_as_resolved": "0.8 eV"}}, "failed": {"a barrier's change between two metals on one substrate": "an error of 0.44 eV, against a bar of 0.40 and 0.38 for predicting no change", "work of separation": "an error in a change of 1.04 J/m², against a bar of 0.45 and 0.54 for predicting no change"}}, "known_limit": "Against measurements of liquid metals on crystals with a gap, this method's works of separation did worse than predicting no change. They are those of ideal, clean faces, and can be many times the measured ones, above all on diamond, SiC and nitrides. Our DFT code often warns that a k-mesh, which is shifted off Γ, lacks the crystal's symmetry. For 107 bulk crystals with that warning, the HSE06 gaps were within 0.1 eV of VASP's. Its effect on the slabs is untested.", "warnings": ["Nothing tests how far the two crystals would react in time, or whether this interface could be grown. Other faces, endings or oxygen contents can give very different values."], "substrate": {"formula": "Ba3As2O8", "space_group": "R-3m", "lattice_lengths_A": [5.752, 5.752, 21.204], "face": "(01-12)", "cells_in_the_ending": 1, "outer_planes_before_relaxing": "BaO, O at 0.5 Å, As at 1.2 Å, BaO₄ at 2.0 Å", "on_the_relaxed_bare_face": "each element's outermost atom lies at a depth of 0.0 Å for O, 0.5 Å for Ba and 1.2 Å for As", "hse06_gap_eV": 6.27, "r2scan_rvv10_gap_without_spin_orbit_coupling_eV": 5.1, "spin_orbit_coupling_included": true, "bare_ionisation_energy_eV": 6.99, "bare_electron_affinity_eV": 0.72}, "film": {"formula": "CoGe2", "space_group": "Cmce", "lattice_lengths_A": [10.748, 5.582, 5.584], "face": "(201)", "cells_in_the_ending": 1, "outer_planes_before_relaxing": "CoGe, CoGe₂ at 0.4 Å, Ge at 0.7 Å, CoGe at 2.1 Å", "on_the_relaxed_bare_face": "each element's outermost atom lies at a depth of 0.0 Å for Ge and 0.3 Å for Co", "note": "The lattice lengths are the unstrained crystal's, and the bare levels the strained film's.", "bare_work_function_eV": 4.81}, "fit": "2 cells of CoGe₂(201) on 2 of Ba₃As₂O₈(01-12), with [010] along [2-1-10], in 89.8 Å² and 176 atoms; the film is strained by +3.0% and +0.8% in the plane and −1.2% along its normal", "values": {"electron_barrier_eV": 2.19, "hole_barrier_eV": 4.08, "work_of_separation_J_per_m2": 0.6, "shortest_distance_across_A": 2.0, "interface_dipole_eV": 1.9}, "standard_errors": {}, "definitions": {"electron_barrier_eV": "The substrate's conduction edge less the Fermi level.", "hole_barrier_eV": "The Fermi level less the substrate's valence edge.", "work_of_separation_J_per_m2": "The energy to part the interface into two relaxed slabs, with the film still strained.", "shortest_distance_across_A": "The shortest distance between an atom of the substrate and one of the film.", "interface_dipole_eV": "How far joining raises the film's levels against the substrate's, from where a common vacuum level puts them."}, "search": ["the learned potential PET-MAD, with D3's dispersion, relaxed 32 placings, and has a work of separation of 0.64 J/m² for this one", "Ba₃As₂O₈ ends, before relaxing and in one cell of its face, in BaO, O at 0.5 Å, As at 1.2 Å, BaO₄ at 2.0 Å", "CoGe₂ ends, before relaxing and in one cell of its face, in CoGe, CoGe₂ at 0.4 Å, Ge at 0.7 Å, CoGe at 2.1 Å"], "other_endings": [], "bonding": "shortest distance across 2.00 Å (Co–O, the film's atom first); contacts within 1.17 times their covalent radii and 0.7 Å of both atoms' shortest: Co–O 1.1 per nm² at 2.00 Å, Ge–O 2.2 per nm² at 2.12–2.15 Å, Co–Ba 1.1 per nm² at 2.87 Å, Ge–Ba 6.7 per nm² at 3.33–3.90 Å", "structure": {"cell_A": [[5.752, 0.0, 0.0], [0.0, 15.618, 0.0], [0.0, 0.0, 43.2]], "symbols": "O Ba O As O O Ba O O As O Ba O O Ba O As O O Ba O O As O Ba O O Ba O As O O Ba O O As O Ba O O Ba O As O O Ba O O As O Ba O O Ba O As O O Ba O O As O Ba O O Ba O As O O Ba O O As O Ba O O Ba O As O O Ba O O As O Ba O O Ba O As O O Ba O O As O Ba O Ge Co Ge Ge Co Ge Ge Co Ge Ge Co Ge Ge Co Ge Ge Co Ge Ge Co Ge Ge Co Ge Ge Co Ge Ge Co Ge Ge Co Ge Ge Co Ge Ge Co Ge Ge Co Ge Ge Co Ge Ge Co Ge Ge Co Ge Ge Co Ge Ge Co Ge Ge Co Ge Ge Co Ge Ge Co Ge Ge Co Ge Ge Co Ge", "substrate_atoms": 104, "positions_from_the_learned_potential_A": [[5.75, 6.04, 6.81], [2.87, 5.35, 7.33], [5.74, 1.01, 7.59], [5.75, 7.21, 8.03], [1.45, 3.78, 8.89], [4.3, 3.78, 8.89], [2.88, 1.48, 9.05], [4.34, 6.94, 9.01], [1.41, 6.94, 9.0], [5.75, 3.59, 9.76], [0.0, 2.08, 10.53], [2.88, 5.32, 10.87], [5.75, 4.79, 10.98], [2.88, 0.26, 11.42], [0.0, 7.52, 11.55], [2.88, 2.97, 11.91], [2.88, 1.45, 12.63], [4.26, 5.88, 13.34], [1.49, 5.88, 13.34], [0.0, 3.57, 13.47], [1.49, 1.27, 13.61], [4.26, 1.27, 13.61], [2.88, 5.69, 14.31], [2.88, 4.16, 15.03], [0.0, 7.44, 15.33], [2.88, 6.9, 15.52], [0.0, 2.36, 15.94], [2.88, 1.83, 16.13], [0.0, 5.1, 16.42], [0.0, 3.57, 17.14], [1.39, 0.19, 17.85], [4.36, 0.19, 17.85], [2.88, 5.69, 17.98], [4.36, 3.39, 18.11], [1.39, 3.39, 18.11], [0.0, 0.0, 18.82], [5.75, 6.31, 19.58], [2.87, 1.74, 19.83], [0.0, 1.19, 20.05], [2.84, 4.47, 20.45], [5.74, 3.94, 20.56], [2.89, 7.21, 21.06], [2.87, 5.64, 21.7], [4.23, 2.34, 22.37], [1.47, 2.15, 22.58], [5.62, 15.56, 22.43], [1.43, 5.43, 22.56], [4.33, 5.4, 22.53], [2.92, 2.19, 23.45], [3.23, 0.78, 24.36], [0.03, 3.96, 24.2], [2.9, 3.55, 24.5], [5.75, 13.85, 6.81], [2.87, 13.16, 7.33], [5.74, 8.82, 7.59], [5.75, 15.02, 8.03], [1.45, 11.59, 8.89], [4.3, 11.59, 8.89], [2.88, 9.29, 9.05], [4.34, 14.75, 9.01], [1.41, 14.75, 9.0], [5.75, 11.4, 9.76], [0.0, 9.89, 10.53], [2.88, 13.13, 10.87], [5.75, 12.6, 10.98], [2.88, 8.07, 11.42], [0.0, 15.33, 11.55], [2.88, 10.78, 11.91], [2.88, 9.26, 12.63], [4.26, 13.69, 13.34], [1.49, 13.69, 13.34], [0.0, 11.38, 13.47], [1.49, 9.08, 13.61], [4.26, 9.08, 13.61], [2.88, 13.5, 14.31], [2.88, 11.97, 15.03], [0.0, 15.25, 15.33], [2.88, 14.71, 15.52], [0.0, 10.17, 15.94], [2.88, 9.63, 16.13], [0.0, 12.91, 16.42], [0.0, 11.38, 17.14], [1.39, 8.0, 17.85], [4.36, 8.0, 17.85], [2.88, 13.5, 17.98], [4.36, 11.2, 18.11], [1.39, 11.2, 18.11], [0.0, 7.81, 18.82], [0.01, 14.11, 19.57], [2.88, 9.51, 19.87], [0.01, 9.0, 20.05], [2.84, 12.29, 20.46], [5.73, 11.75, 20.52], [2.96, 15.05, 21.04], [2.87, 13.48, 21.68], [4.28, 9.95, 22.41], [1.56, 9.83, 22.74], [5.71, 7.67, 22.43], [1.42, 13.33, 22.52], [4.29, 13.23, 22.56], [3.04, 9.67, 23.56], [3.29, 8.15, 24.3], [0.07, 11.73, 24.04], [3.19, 10.9, 24.74], [1.53, 12.06, 36.39], [0.04, 13.86, 36.06], [4.43, 0.22, 36.14], [1.33, 0.26, 36.09], [2.85, 10.07, 35.98], [4.6, 11.72, 35.95], [0.83, 10.26, 34.67], [2.86, 11.87, 34.22], [4.28, 13.84, 34.25], [1.48, 13.84, 34.22], [2.88, 0.23, 34.2], [3.76, 9.58, 33.88], [4.83, 0.48, 32.69], [5.73, 9.81, 32.4], [4.31, 11.82, 32.33], [1.39, 11.8, 32.33], [5.73, 13.81, 32.29], [1.96, 15.32, 31.98], [3.8, 14.06, 30.84], [0.03, 15.59, 30.49], [4.29, 9.74, 30.46], [1.49, 9.74, 30.47], [2.86, 11.72, 30.39], [0.91, 13.28, 30.13], [4.83, 12.0, 29.0], [2.87, 13.56, 28.71], [1.47, 15.54, 28.55], [4.26, 15.55, 28.62], [0.04, 9.69, 28.62], [2.0, 11.36, 28.13], [3.78, 10.17, 26.66], [5.7, 11.54, 26.93], [1.43, 13.6, 26.67], [4.32, 13.52, 26.75], [5.68, 15.49, 26.75], [1.08, 9.45, 26.51], [4.41, 4.25, 36.39], [2.91, 6.05, 36.06], [1.55, 8.03, 36.14], [4.21, 8.07, 36.09], [5.72, 2.26, 35.98], [1.73, 3.91, 35.95], [3.7, 2.46, 34.67], [5.74, 4.06, 34.22], [1.41, 6.03, 34.25], [4.36, 6.03, 34.22], [0.0, 8.04, 34.2], [0.88, 1.77, 33.88], [1.96, 8.29, 32.69], [2.86, 2.0, 32.4], [1.44, 4.01, 32.33], [4.27, 3.99, 32.33], [2.86, 6.0, 32.29], [4.84, 7.51, 31.98], [0.91, 6.23, 30.78], [2.89, 7.73, 30.44], [1.44, 1.98, 30.42], [4.35, 2.0, 30.42], [0.01, 3.95, 30.33], [3.81, 5.5, 29.99], [2.02, 4.23, 28.71], [0.05, 5.76, 28.59], [4.32, 7.78, 28.42], [1.49, 7.73, 28.48], [2.86, 1.94, 28.49], [4.89, 3.54, 27.96], [1.02, 2.0, 26.91], [2.91, 3.48, 26.47], [4.46, 5.9, 26.52], [1.59, 5.79, 26.59], [2.91, 7.89, 26.39], [3.99, 1.37, 26.26]], "relaxed_positions_A": [[5.75, 6.04, 6.81], [2.87, 5.35, 7.33], [5.74, 1.01, 7.59], [5.75, 7.21, 8.03], [1.45, 3.78, 8.89], [4.3, 3.78, 8.89], [2.88, 1.48, 9.05], [4.34, 6.94, 9.01], [1.41, 6.94, 9.0], [5.75, 3.59, 9.76], [0.0, 2.08, 10.53], [2.88, 5.32, 10.87], [5.75, 4.79, 10.98], [2.88, 0.26, 11.42], [0.0, 7.52, 11.55], [2.88, 2.97, 11.91], [2.88, 1.45, 12.63], [4.26, 5.88, 13.34], [1.49, 5.88, 13.34], [0.0, 3.57, 13.47], [1.49, 1.27, 13.61], [4.26, 1.27, 13.61], [2.88, 5.69, 14.31], [2.88, 4.16, 15.03], [0.0, 7.44, 15.33], [2.88, 6.9, 15.52], [0.0, 2.36, 15.94], [2.88, 1.83, 16.13], [0.0, 5.1, 16.42], [0.0, 3.57, 17.14], [1.39, 0.19, 17.85], [4.36, 0.19, 17.85], [2.88, 5.69, 17.98], [4.36, 3.39, 18.11], [1.39, 3.39, 18.11], [0.0, 0.0, 18.82], [5.74, 6.28, 19.51], [2.87, 1.74, 19.87], [0.0, 1.17, 20.06], [2.85, 4.46, 20.44], [5.75, 3.95, 20.58], [2.88, 7.19, 20.95], [2.88, 5.65, 21.66], [4.22, 2.36, 22.35], [1.47, 2.17, 22.55], [5.6, 15.59, 22.53], [1.43, 5.45, 22.52], [4.34, 5.44, 22.48], [2.91, 2.23, 23.43], [3.22, 0.82, 24.34], [0.02, 4.0, 24.2], [2.88, 3.59, 24.46], [5.75, 13.85, 6.81], [2.87, 13.16, 7.33], [5.74, 8.82, 7.59], [5.75, 15.02, 8.03], [1.45, 11.59, 8.89], [4.3, 11.59, 8.89], [2.88, 9.29, 9.05], [4.34, 14.75, 9.01], [1.41, 14.75, 9.0], [5.75, 11.4, 9.76], [0.0, 9.89, 10.53], [2.88, 13.13, 10.87], [5.75, 12.6, 10.98], [2.88, 8.07, 11.42], [0.0, 15.33, 11.55], [2.88, 10.78, 11.91], [2.88, 9.26, 12.63], [4.26, 13.69, 13.34], [1.49, 13.69, 13.34], [0.0, 11.38, 13.47], [1.49, 9.08, 13.61], [4.26, 9.08, 13.61], [2.88, 13.5, 14.31], [2.88, 11.97, 15.03], [0.0, 15.25, 15.33], [2.88, 14.71, 15.52], [0.0, 10.17, 15.94], [2.88, 9.63, 16.13], [0.0, 12.91, 16.42], [0.0, 11.38, 17.14], [1.39, 8.0, 17.85], [4.36, 8.0, 17.85], [2.88, 13.5, 17.98], [4.36, 11.2, 18.11], [1.39, 11.2, 18.11], [0.0, 7.81, 18.82], [0.01, 14.08, 19.5], [2.88, 9.52, 19.9], [0.01, 8.99, 20.04], [2.85, 12.3, 20.44], [5.74, 11.76, 20.55], [2.98, 15.05, 21.0], [2.88, 13.49, 21.66], [4.31, 10.04, 22.34], [1.59, 9.94, 22.61], [5.74, 7.71, 22.49], [1.42, 13.35, 22.49], [4.29, 13.24, 22.55], [3.05, 9.69, 23.45], [3.26, 8.15, 24.07], [0.08, 11.74, 24.04], [3.21, 10.86, 24.7], [1.51, 11.99, 36.42], [0.01, 13.79, 36.09], [4.41, 0.16, 36.17], [1.31, 0.2, 36.13], [2.82, 10.01, 36.01], [4.58, 11.65, 35.98], [0.8, 10.2, 34.7], [2.84, 11.8, 34.25], [4.26, 13.77, 34.28], [1.46, 13.78, 34.25], [2.85, 0.17, 34.23], [3.74, 9.51, 33.91], [4.81, 0.41, 32.72], [5.71, 9.75, 32.43], [4.29, 11.76, 32.36], [1.37, 11.73, 32.36], [5.71, 13.75, 32.32], [1.94, 15.26, 32.01], [3.77, 14.01, 30.85], [-0.0, 15.54, 30.53], [4.28, 9.7, 30.47], [1.47, 9.71, 30.51], [2.84, 11.69, 30.36], [0.89, 13.26, 30.14], [4.81, 11.97, 28.99], [2.85, 13.55, 28.68], [1.44, 15.55, 28.57], [4.24, 15.55, 28.63], [0.05, 9.71, 28.64], [1.99, 11.34, 28.08], [3.74, 10.12, 26.62], [5.66, 11.51, 26.89], [1.37, 13.6, 26.69], [4.36, 13.53, 26.79], [5.65, 15.52, 26.71], [1.01, 9.37, 26.48], [4.38, 4.18, 36.42], [2.89, 5.98, 36.09], [1.53, 7.96, 36.17], [4.18, 8.01, 36.13], [5.7, 2.2, 36.01], [1.7, 3.84, 35.98], [3.68, 2.39, 34.7], [5.71, 3.99, 34.25], [1.38, 5.97, 34.28], [4.34, 5.97, 34.25], [-0.02, 7.98, 34.23], [0.86, 1.7, 33.91], [1.93, 8.22, 32.72], [2.83, 1.94, 32.43], [1.41, 3.95, 32.36], [4.24, 3.92, 32.36], [2.83, 5.94, 32.32], [4.81, 7.45, 32.01], [0.89, 6.19, 30.82], [2.87, 7.7, 30.5], [1.42, 1.95, 30.44], [4.33, 1.96, 30.44], [-0.01, 3.93, 30.33], [3.77, 5.46, 30.03], [1.98, 4.21, 28.74], [0.0, 5.73, 28.63], [4.32, 7.78, 28.47], [1.45, 7.71, 28.53], [2.87, 1.96, 28.47], [4.85, 3.53, 27.97], [1.01, 2.03, 26.92], [2.88, 3.52, 26.45], [4.4, 5.91, 26.56], [1.53, 5.8, 26.63], [2.86, 7.87, 26.5], [3.95, 1.4, 26.27]], "largest_force_eV_per_A": 0.068}, "run_times": ["structure search with the learned potential PET-MAD and D3 (176 atoms): 448 s on 16 vCPUs (AMD EPYC).", "r²SCAN+rVV10 potentials and edges of a bulk crystal in our DFT code (13 atoms): 8 s on 16 vCPUs (AMD EPYC).", "HSE06 band edges of a bulk crystal in our DFT code (13 atoms): 15 s on 16 vCPUs (AMD EPYC).", "r²SCAN+rVV10 relaxation of a slab in our DFT code, 3 runs (72 to 176 atoms): 289 to 3,431 s each on 16 vCPUs (Intel Xeon).", "r²SCAN+rVV10 single point of a slab in our DFT code, 3 runs (72 to 176 atoms): 90 to 476 s each on 16 vCPUs (Intel Xeon)."]}